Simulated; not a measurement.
{"series": "Ordered monolayers: R = phenyl; bare β-Ga₂O₃(010), rebuilt into ridges; 2.91 molecules per nm²", "what_changes": "the head", "about": "These values are gathered from the members' own records, and the series may have further members that aren't given here. A pair of members is compared in the methods that have both. The methods disagree on it if two put it in opposite orders, each by more than any stated margin, and it's otherwise too close to tell if one is within that margin. Signs are counted likewise. A percentage is null where the mean size is within the margin. Agreement between methods doesn't show that they're right.", "quantities": [{"quantity": "the energy of the equation, per molecule, in eV", "methods_and_checks": ["Plane-wave PAW DFT in VASP 6.6.1, at 0 K with no vibrations. rev-vdW-DF2 relaxed the structures, and r²SCAN+rVV10, optB88-vdW and BEEF-vdW are single points on those. These calculations missed our marks against measured monolayers, as their changes of work function are off by 69 to 87%, mostly too negative, and their energies are unchecked. A second, harder search of 55 random layers found a packing over 0.1 eV lower for 3 of them, by up to 0.3 eV (16%). It moved their changes of work function, which depend strongly on the packing, by about 0.14 eV (12%) on average, and by up to 1.6 eV."], "members": [{"member": "R–COOH → RCOO* + H*", "rev-vdW-DF2": -2.38, "r²SCAN+rVV10": -2.8, "optB88-vdW": -2.66, "BEEF-vdW": -1.97}, {"member": "R–NH₂ → RNH₂*", "rev-vdW-DF2": -1.46, "r²SCAN+rVV10": -1.7, "optB88-vdW": -1.66, "BEEF-vdW": -1.03}, {"member": "R–OH → RO* + H*", "rev-vdW-DF2": -1.9, "r²SCAN+rVV10": -2.19, "optB88-vdW": -2.09, "BEEF-vdW": -1.68}, {"member": "R–PO(OH)₂ → RPO₃H* + H*", "note": "Protons moved as it relaxed. In each cell the molecules have given 4 to the face, where by the equation they give 2. The values are of the relaxed structure.", "rev-vdW-DF2": -3.77, "r²SCAN+rVV10": -4.3, "optB88-vdW": -4.08, "BEEF-vdW": -3.21}, {"member": "R–SH → RS* + H*", "rev-vdW-DF2": -2.25, "optB88-vdW": -2.44, "BEEF-vdW": -1.96}, {"member": "R–SO₃H → RSO₃* + H*", "rev-vdW-DF2": -3.01, "r²SCAN+rVV10": -3.5, "optB88-vdW": -3.32, "BEEF-vdW": -2.54}]}, {"quantity": "the change of work function, in eV", "methods_and_checks": ["Plane-wave PAW DFT in VASP 6.6.1, at 0 K with no vibrations. rev-vdW-DF2 relaxed the structures, and r²SCAN+rVV10, optB88-vdW and BEEF-vdW are single points on those. These calculations missed our marks against measured monolayers, as their changes of work function are off by 69 to 87%, mostly too negative, and their energies are unchecked. A second, harder search of 55 random layers found a packing over 0.1 eV lower for 3 of them, by up to 0.3 eV (16%). It moved their changes of work function, which depend strongly on the packing, by about 0.14 eV (12%) on average, and by up to 1.6 eV."], "members": [{"member": "R–COOH → RCOO* + H*"}, {"member": "R–NH₂ → RNH₂*", "rev-vdW-DF2": -2.14, "r²SCAN+rVV10": -2.17, "optB88-vdW": -2.15, "BEEF-vdW": -2.15}, {"member": "R–OH → RO* + H*", "rev-vdW-DF2": -0.7, "r²SCAN+rVV10": -0.67, "optB88-vdW": -0.7, "BEEF-vdW": -0.64}, {"member": "R–PO(OH)₂ → RPO₃H* + H*", "note": "Protons moved as it relaxed. In each cell the molecules have given 4 to the face, where by the equation they give 2. The values are of the relaxed structure.", "rev-vdW-DF2": -2.01, "r²SCAN+rVV10": -2.03, "optB88-vdW": -2.01, "BEEF-vdW": -1.96}, {"member": "R–SH → RS* + H*", "rev-vdW-DF2": -1.17, "r²SCAN+rVV10": -1.12, "optB88-vdW": -1.17, "BEEF-vdW": -1.11}, {"member": "R–SO₃H → RSO₃* + H*", "rev-vdW-DF2": -2.86, "r²SCAN+rVV10": -2.93, "optB88-vdW": -2.87, "BEEF-vdW": -2.82}]}]}